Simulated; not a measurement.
{"material": "P3₁21 Te(10-10) on Imma MgB₇(011)", "family": "junctions of semiconductors and insulators", "design": {"substrate": "MgB7", "film": "Te", "fit": 1}, "method": "One abrupt interface between two stoichiometric slabs in vacuum, at 0 K, with the film strained to the substrate. Indices are on the axes of each space group's standard setting. Each crystal was relaxed beforehand in r²SCAN+rVV10 in VASP. The learned potential PET-MAD ranked its faces and endings, and with D3 chose the arrangement, and but for magnetic metals and some other magnets set the film's thinning and inner displacements and each slab's far face, which DFT holds as they are. r²SCAN+rVV10 in our DFT code (PAW, 480 eV, dipole correction) relaxed up to 6 Å on each side of the interface, and the same atoms of each slab alone, for up to three pairs of endings. The values are those of the pair with the highest work of separation less the cost of its two cuts, which is the potential's less what the bare slabs gain in DFT. Band edges are those of the unstrained bulk crystals in HSE06, plus any spin–orbit shift from r²SCAN in VASP, lined up by the atoms' potentials in each slab's middle, and followed to the interface along any field there.", "check_against_measurements": {"summary": "The valence offsets were compared with published measurements on 103 pairs, whatever face was measured, and the conduction offsets on 40, many of them derived from measured gaps. They were 0.91 and 0.93 eV off (root mean square). Half of the valence offsets were within 0.38 eV, but 19 missed by over 1 eV, and the worst by 3.9 eV. Sorted afterwards, those with a face that is said to be made neutral by a partly filled plane, or with a warning of a field, did no better than predicting no change, and those with a gap of over 6 eV were about 1.2 eV off. The work and the dipole are unchecked. About a fifth of the library was added after this comparison: most of its magnets, ordered alloys and semimetals, every crystal of over 24 atoms, and those with Pr, Nd or a noble gas.", "properties": {"valence offset": {"bar": "missed, with a mean error in a change of 0.92 eV, against a bar of 0.35 and 1.76 for predicting no change", "least_change_taken_as_resolved": "0.95 eV"}, "conduction offset": {"bar": "missed, with a mean error in a change of 0.70 eV, against a bar of 0.35 and 1.42 for predicting no change", "least_change_taken_as_resolved": "0.95 eV"}}}, "known_limit": "Our DFT code often warns that a k-mesh, which is shifted off Γ, lacks the crystal's symmetry. For 107 bulk crystals with that warning, the HSE06 gaps were within 0.1 eV of VASP's. Its effect on the slabs is untested.", "warnings": ["Only those faces of MgB₇ that have small cells were tried, so it may have one of lower energy.", "Nothing tests how far the two crystals would react in time, or whether this interface could be grown. Other faces, endings or oxygen contents can give very different values."], "caution": "Some of these results are doubtful; see the notes after them.", "substrate": {"formula": "MgB7", "space_group": "Imma", "lattice_lengths_A": [5.954, 10.416, 8.092], "face": "(011)", "cells_in_the_ending": 1, "outer_planes_before_relaxing": "MgB₅, B₄ at 1.1 Å, B at 1.3 Å, B at 2.0 Å", "on_the_relaxed_bare_face": "each element's outermost atom lies at a depth of 0.0 Å for B and 0.2 Å for Mg", "hse06_gap_eV": 2.15, "r2scan_rvv10_gap_without_spin_orbit_coupling_eV": 1.67, "spin_orbit_coupling_included": false, "bare_ionisation_energy_eV": 5.93, "bare_electron_affinity_eV": 3.78}, "film": {"formula": "Te", "space_group": "P3_121", "lattice_lengths_A": [4.467, 4.467, 5.95], "face": "(10-10)", "cells_in_the_ending": 1, "outer_planes_before_relaxing": "Te, Te at 1.0 Å, Te at 2.1 Å", "note": "The lattice lengths are the unstrained crystal's, and the bare levels the strained film's.", "hse06_gap_eV": 0.41, "r2scan_rvv10_gap_without_spin_orbit_coupling_eV": 0.34, "spin_orbit_coupling_included": true, "bare_ionisation_energy_eV": 4.69, "bare_electron_affinity_eV": 4.28}, "fit": "3 cells of Te(10-10) on 2 of MgB₇(011), with [0001] along [100], in 78.5 Å² and 246 atoms; the film is strained by +0.1% and −1.6% in the plane and +0.9% along its normal", "values": {"valence_offset_eV": 0.72, "conduction_offset_eV": -1.02, "work_of_separation_J_per_m2": 1.44, "shortest_distance_across_A": 2.26, "interface_dipole_eV": -0.52, "alignment": "straddling (type I), with the lower conduction edge in Te and the higher valence edge in Te"}, "standard_errors": {}, "definitions": {"valence_offset_eV": "The film's valence edge less the substrate's.", "conduction_offset_eV": "The film's conduction edge less the substrate's.", "work_of_separation_J_per_m2": "The energy to part the interface into two relaxed slabs, with the film still strained.", "shortest_distance_across_A": "The shortest distance between an atom of the substrate and one of the film.", "interface_dipole_eV": "How far joining raises the film's levels against the substrate's, from where a common vacuum level puts them."}, "search": ["the learned potential PET-MAD, with D3's dispersion, relaxed 32 placings, and has a work of separation of 1.39 J/m² for this one", "MgB₇ ends, before relaxing and in one cell of its face, in MgB₅, B₄ at 1.1 Å, B at 1.3 Å, B at 2.0 Å", "Te ends, before relaxing and in one cell of its face, in Te, Te at 1.0 Å, Te at 2.1 Å", "Te is chiral, and the search may have laid it in either hand"], "other_endings": [], "bonding": "shortest distance across 2.26 Å (Te–B, the film's atom first); contacts within 1.17 times their covalent radii and 0.7 Å of both atoms' shortest: Te–B 11.5 per nm² at 2.26–2.55 Å, Te–Mg 2.5 per nm² at 2.93–2.97 Å", "structure": {"cell_A": [[5.954, 0.0, 0.0], [0.0, 13.19, 0.0], [0.0, 0.0, 56.0]], "symbols": "B B Mg B B B B B B B B B B B B Mg Mg B B B B B B B B B B B B Mg B B B B Mg B B B B B B B B B B B B Mg Mg B B B B B B B B B B B B Mg B B B B Mg B B B B B B B B B B B B Mg Mg B B B B B B B B B B B B Mg B B B B Mg B B B B B B B B B B B B Mg Mg B B B B B B B B B B B B Mg B B B B Mg B B B B B B B B B B B B Mg Mg B B B B B B B B B B B B Mg B B B B Mg B B B B B B B B B B B B Mg Mg B B B B B B B B B B B B Mg B B Te Te Te Te Te Te Te Te Te Te Te Te Te Te Te Te Te Te Te Te Te Te Te Te Te Te Te Te Te Te Te Te Te Te Te Te Te Te Te Te Te Te Te Te Te Te Te Te Te Te Te Te Te Te", "substrate_atoms": 192, "positions_from_the_learned_potential_A": [[3.83, 2.18, 7.35], [2.13, 2.18, 7.35], [3.0, 4.42, 7.5], [1.6, 0.4, 7.4], [4.36, 0.41, 7.4], [5.95, 5.99, 7.64], [0.0, 0.29, 7.93], [2.98, 1.0, 8.27], [0.91, 2.99, 8.32], [5.04, 2.99, 8.33], [0.0, 4.53, 8.56], [5.95, 1.72, 9.15], [1.45, 4.09, 9.6], [4.51, 4.1, 9.61], [2.98, 4.87, 9.74], [4.44, 6.51, 9.7], [1.51, 6.5, 9.7], [2.98, 1.47, 10.04], [4.49, 2.37, 9.99], [1.47, 2.37, 9.99], [0.0, 4.81, 10.41], [0.0, 1.98, 10.99], [5.04, 3.52, 11.26], [0.92, 3.52, 11.26], [2.98, 5.56, 11.34], [5.95, 6.39, 11.3], [0.0, 0.64, 12.07], [4.45, 6.16, 12.2], [1.51, 6.16, 12.2], [2.98, 1.88, 12.25], [2.05, 4.41, 12.35], [3.9, 4.41, 12.35], [0.93, 0.48, 13.62], [5.03, 0.48, 13.62], [0.0, 3.01, 13.71], [1.51, 5.32, 13.77], [4.45, 5.32, 13.77], [2.98, 4.25, 13.89], [0.0, 5.15, 14.62], [2.98, 5.94, 14.64], [3.9, 1.35, 14.72], [2.05, 1.35, 14.72], [2.98, 2.88, 14.96], [2.98, 0.07, 15.58], [4.45, 2.5, 15.96], [1.51, 2.5, 15.96], [0.0, 3.37, 16.01], [1.49, 4.93, 16.18], [4.47, 4.93, 16.18], [2.98, 6.49, 16.35], [1.51, 0.77, 16.39], [4.45, 0.77, 16.39], [2.98, 3.19, 16.78], [2.98, 0.38, 17.4], [2.05, 1.92, 17.63], [3.9, 1.92, 17.63], [0.0, 3.92, 17.72], [2.98, 4.71, 17.73], [0.0, 5.6, 18.47], [1.47, 4.53, 18.59], [4.48, 4.53, 18.59], [0.0, 0.25, 18.64], [5.03, 2.78, 18.74], [0.93, 2.78, 18.74], [0.93, 5.45, 20.01], [5.03, 5.45, 20.01], [2.98, 1.38, 20.1], [4.48, 3.69, 20.16], [1.47, 3.69, 20.16], [0.0, 2.62, 20.28], [2.97, 3.49, 21.03], [0.0, 4.32, 21.03], [3.9, 6.32, 21.09], [2.05, 6.32, 21.1], [5.95, 1.26, 21.33], [2.98, 5.05, 21.94], [1.45, 0.88, 22.34], [4.48, 0.88, 22.34], [2.97, 1.77, 22.39], [4.47, 3.32, 22.57], [1.51, 3.34, 22.61], [5.95, 4.87, 22.75], [1.51, 5.75, 22.76], [4.44, 5.75, 22.75], [5.94, 1.58, 23.13], [2.98, 5.35, 23.77], [5.04, 0.32, 23.98], [0.91, 0.32, 23.97], [2.97, 2.32, 24.21], [5.95, 3.12, 24.12], [3.01, 3.98, 24.83], [4.44, 2.97, 24.98], [1.48, 2.87, 24.97], [5.62, 5.42, 25.06], [2.01, 1.13, 25.08], [3.86, 1.12, 25.04], [0.85, 8.77, 7.35], [5.11, 8.77, 7.35], [0.02, 11.01, 7.5], [4.58, 7.0, 7.4], [1.38, 7.01, 7.4], [2.98, 12.58, 7.64], [2.98, 6.88, 7.93], [0.0, 7.6, 8.27], [3.89, 9.58, 8.32], [2.07, 9.58, 8.33], [2.98, 11.12, 8.56], [2.98, 8.31, 9.15], [4.43, 10.69, 9.6], [1.53, 10.69, 9.61], [0.0, 11.46, 9.74], [1.46, 13.1, 9.7], [4.49, 13.1, 9.7], [0.0, 8.07, 10.04], [1.51, 8.96, 9.99], [4.44, 8.96, 9.99], [2.98, 11.4, 10.41], [2.98, 8.57, 10.99], [2.06, 10.12, 11.26], [3.9, 10.12, 11.26], [5.95, 12.15, 11.34], [2.98, 12.98, 11.3], [2.98, 7.23, 12.07], [1.47, 12.76, 12.2], [4.48, 12.76, 12.2], [0.0, 8.47, 12.25], [5.03, 11.0, 12.35], [0.93, 11.0, 12.35], [3.9, 7.08, 13.62], [2.05, 7.08, 13.62], [2.98, 9.61, 13.71], [4.48, 11.92, 13.77], [1.47, 11.92, 13.77], [0.0, 10.85, 13.89], [2.98, 11.74, 14.62], [0.0, 12.53, 14.64], [0.93, 7.94, 14.72], [5.03, 7.94, 14.72], [0.0, 9.47, 14.96], [0.0, 6.67, 15.58], [1.47, 9.09, 15.96], [4.48, 9.09, 15.96], [2.98, 9.96, 16.01], [4.47, 11.52, 16.18], [1.49, 11.52, 16.18], [0.0, 13.08, 16.35], [4.48, 7.36, 16.39], [1.47, 7.36, 16.39], [0.0, 9.78, 16.78], [0.0, 6.98, 17.4], [5.03, 8.51, 17.63], [0.93, 8.51, 17.63], [2.98, 10.51, 17.72], [0.0, 11.3, 17.73], [2.98, 12.2, 18.47], [4.45, 11.13, 18.59], [1.51, 11.13, 18.59], [2.98, 6.84, 18.64], [2.05, 9.37, 18.74], [3.9, 9.37, 18.74], [3.9, 12.04, 20.01], [2.05, 12.04, 20.01], [0.0, 7.98, 20.1], [1.51, 10.29, 20.16], [4.45, 10.29, 20.16], [2.98, 9.22, 20.28], [5.95, 10.08, 21.03], [2.98, 10.91, 21.03], [0.92, 12.92, 21.1], [5.02, 12.92, 21.09], [2.98, 7.86, 21.34], [5.95, 11.65, 21.95], [4.45, 7.48, 22.35], [1.51, 7.47, 22.34], [0.01, 8.37, 22.31], [1.51, 9.94, 22.59], [4.44, 9.91, 22.57], [2.97, 11.5, 22.78], [4.48, 12.35, 22.75], [1.46, 12.34, 22.77], [2.97, 8.15, 23.17], [5.95, 11.96, 23.78], [2.05, 6.88, 24.0], [3.87, 6.89, 24.0], [0.03, 8.88, 24.03], [2.97, 9.67, 24.22], [5.9, 10.48, 24.69], [1.41, 9.5, 24.94], [4.57, 9.44, 24.9], [3.77, 11.69, 25.16], [5.05, 7.77, 24.96], [0.85, 7.67, 24.97], [2.68, 2.2, 48.65], [4.7, 0.51, 47.73], [0.73, 2.25, 46.62], [2.83, 0.06, 44.7], [4.84, 2.72, 43.68], [0.88, 0.08, 42.64], [2.86, 2.27, 40.8], [4.84, 0.52, 39.78], [0.88, 2.28, 38.74], [2.86, 0.07, 36.9], [4.84, 2.72, 35.87], [0.88, 0.08, 34.84], [2.86, 2.27, 33.0], [4.84, 0.52, 31.97], [0.8, 2.31, 30.88], [2.91, 13.08, 29.13], [4.93, 1.89, 26.91], [1.59, 12.8, 26.68], [2.68, 6.59, 48.65], [4.7, 4.91, 47.73], [0.73, 6.65, 46.62], [2.83, 4.46, 44.7], [4.84, 7.11, 43.68], [0.88, 4.48, 42.64], [2.86, 6.67, 40.8], [4.84, 4.91, 39.78], [0.88, 6.68, 38.74], [2.86, 4.47, 36.9], [4.84, 7.11, 35.87], [0.88, 4.48, 34.84], [2.86, 6.67, 33.0], [4.84, 4.91, 31.97], [0.93, 6.53, 30.83], [4.04, 3.36, 29.15], [4.66, 5.92, 28.16], [1.75, 4.25, 26.72], [2.68, 10.99, 48.65], [4.7, 9.3, 47.73], [0.73, 11.05, 46.62], [2.83, 8.86, 44.7], [4.84, 11.51, 43.68], [0.88, 8.88, 42.64], [2.86, 11.07, 40.8], [4.84, 9.31, 39.78], [0.88, 11.07, 38.74], [2.86, 8.87, 36.9], [4.84, 11.51, 35.87], [0.88, 8.88, 34.84], [2.86, 11.07, 33.0], [4.84, 9.31, 31.97], [0.89, 10.99, 30.91], [3.34, 8.51, 28.49], [4.67, 11.18, 28.15], [0.94, 8.67, 27.04]], "relaxed_positions_A": [[3.83, 2.18, 7.35], [2.13, 2.18, 7.35], [3.0, 4.42, 7.5], [1.6, 0.4, 7.4], [4.36, 0.41, 7.4], [5.95, 5.99, 7.64], [0.0, 0.29, 7.93], [2.98, 1.0, 8.27], [0.91, 2.99, 8.32], [5.04, 2.99, 8.33], [0.0, 4.53, 8.56], [5.95, 1.72, 9.15], [1.45, 4.09, 9.6], [4.51, 4.1, 9.61], [2.98, 4.87, 9.74], [4.44, 6.51, 9.7], [1.51, 6.5, 9.7], [2.98, 1.47, 10.04], [4.49, 2.37, 9.99], [1.47, 2.37, 9.99], [0.0, 4.81, 10.41], [0.0, 1.98, 10.99], [5.04, 3.52, 11.26], [0.92, 3.52, 11.26], [2.98, 5.56, 11.34], [5.95, 6.39, 11.3], [0.0, 0.64, 12.07], [4.45, 6.16, 12.2], [1.51, 6.16, 12.2], [2.98, 1.88, 12.25], [2.05, 4.41, 12.35], [3.9, 4.41, 12.35], [0.93, 0.48, 13.62], [5.03, 0.48, 13.62], [0.0, 3.01, 13.71], [1.51, 5.32, 13.77], [4.45, 5.32, 13.77], [2.98, 4.25, 13.89], [0.0, 5.15, 14.62], [2.98, 5.94, 14.64], [3.9, 1.35, 14.72], [2.05, 1.35, 14.72], [2.98, 2.88, 14.96], [2.98, 0.07, 15.58], [4.45, 2.5, 15.96], [1.51, 2.5, 15.96], [0.0, 3.37, 16.01], [1.49, 4.93, 16.18], [4.47, 4.93, 16.18], [2.98, 6.49, 16.35], [1.51, 0.77, 16.39], [4.45, 0.77, 16.39], [2.98, 3.19, 16.78], [2.98, 0.38, 17.4], [2.05, 1.92, 17.63], [3.9, 1.92, 17.63], [0.0, 3.92, 17.72], [2.98, 4.71, 17.73], [0.0, 5.6, 18.47], [1.47, 4.53, 18.59], [4.48, 4.53, 18.59], [0.0, 0.25, 18.64], [5.03, 2.78, 18.74], [0.93, 2.78, 18.74], [0.93, 5.45, 20.01], [5.03, 5.45, 20.01], [2.98, 1.38, 20.1], [4.48, 3.69, 20.16], [1.47, 3.69, 20.16], [0.0, 2.62, 20.28], [2.98, 3.52, 21.03], [0.0, 4.3, 21.03], [3.91, 6.32, 21.11], [2.05, 6.32, 21.12], [5.95, 1.26, 21.34], [2.98, 5.05, 21.96], [1.47, 0.87, 22.35], [4.48, 0.87, 22.36], [2.98, 1.73, 22.45], [4.48, 3.3, 22.58], [1.51, 3.33, 22.63], [5.96, 4.89, 22.72], [1.51, 5.74, 22.78], [4.44, 5.74, 22.76], [5.96, 1.55, 23.16], [2.98, 5.34, 23.79], [5.05, 0.3, 24.01], [0.93, 0.29, 23.98], [2.98, 2.29, 24.25], [5.96, 3.03, 24.18], [3.03, 3.97, 24.88], [4.45, 2.92, 25.02], [1.51, 2.86, 24.98], [5.56, 5.27, 25.02], [2.06, 1.03, 25.12], [3.88, 1.06, 25.1], [0.85, 8.77, 7.35], [5.11, 8.77, 7.35], [0.02, 11.01, 7.5], [4.58, 7.0, 7.4], [1.38, 7.01, 7.4], [2.98, 12.58, 7.64], [2.98, 6.88, 7.93], [0.0, 7.6, 8.27], [3.89, 9.58, 8.32], [2.07, 9.58, 8.33], [2.98, 11.12, 8.56], [2.98, 8.31, 9.15], [4.43, 10.69, 9.6], [1.53, 10.69, 9.61], [0.0, 11.46, 9.74], [1.46, 13.1, 9.7], [4.49, 13.1, 9.7], [0.0, 8.07, 10.04], [1.51, 8.96, 9.99], [4.44, 8.96, 9.99], [2.98, 11.4, 10.41], [2.98, 8.57, 10.99], [2.06, 10.12, 11.26], [3.9, 10.12, 11.26], [5.95, 12.15, 11.34], [2.98, 12.98, 11.3], [2.98, 7.23, 12.07], [1.47, 12.76, 12.2], [4.48, 12.76, 12.2], [0.0, 8.47, 12.25], [5.03, 11.0, 12.35], [0.93, 11.0, 12.35], [3.9, 7.08, 13.62], [2.05, 7.08, 13.62], [2.98, 9.61, 13.71], [4.48, 11.92, 13.77], [1.47, 11.92, 13.77], [0.0, 10.85, 13.89], [2.98, 11.74, 14.62], [0.0, 12.53, 14.64], [0.93, 7.94, 14.72], [5.03, 7.94, 14.72], [0.0, 9.47, 14.96], [0.0, 6.67, 15.58], [1.47, 9.09, 15.96], [4.48, 9.09, 15.96], [2.98, 9.96, 16.01], [4.47, 11.52, 16.18], [1.49, 11.52, 16.18], [0.0, 13.08, 16.35], [4.48, 7.36, 16.39], [1.47, 7.36, 16.39], [0.0, 9.78, 16.78], [0.0, 6.98, 17.4], [5.03, 8.51, 17.63], [0.93, 8.51, 17.63], [2.98, 10.51, 17.72], [0.0, 11.3, 17.73], [2.98, 12.2, 18.47], [4.45, 11.13, 18.59], [1.51, 11.13, 18.59], [2.98, 6.84, 18.64], [2.05, 9.37, 18.74], [3.9, 9.37, 18.74], [3.9, 12.04, 20.01], [2.05, 12.04, 20.01], [0.0, 7.98, 20.1], [1.51, 10.29, 20.16], [4.45, 10.29, 20.16], [2.98, 9.22, 20.28], [5.96, 10.11, 21.02], [2.98, 10.9, 21.02], [0.93, 12.91, 21.11], [5.02, 12.92, 21.11], [2.98, 7.86, 21.35], [5.95, 11.64, 21.97], [4.45, 7.47, 22.36], [1.51, 7.47, 22.36], [0.0, 8.36, 22.35], [1.52, 9.93, 22.58], [4.42, 9.91, 22.56], [2.98, 11.51, 22.72], [4.5, 12.34, 22.77], [1.47, 12.33, 22.77], [2.98, 8.14, 23.18], [5.96, 11.95, 23.8], [2.07, 6.87, 24.03], [3.86, 6.87, 24.02], [-0.0, 8.86, 24.01], [2.97, 9.61, 24.27], [5.92, 10.47, 24.72], [1.4, 9.42, 24.91], [4.55, 9.43, 24.93], [3.39, 11.87, 25.03], [5.08, 7.69, 24.98], [0.85, 7.68, 24.97], [2.35, 2.25, 48.75], [4.37, 0.57, 47.84], [0.4, 2.31, 46.72], [2.49, 0.12, 44.8], [4.51, 2.77, 43.78], [0.54, 0.14, 42.75], [2.52, 2.33, 40.9], [4.51, 0.57, 39.88], [0.54, 2.34, 38.85], [2.52, 0.13, 37.0], [4.51, 2.77, 35.98], [0.54, 0.14, 34.94], [2.52, 2.33, 33.1], [4.51, 0.57, 32.08], [0.54, 2.46, 31.1], [2.44, 13.59, 29.32], [4.64, 1.98, 27.08], [0.97, 13.43, 26.94], [2.35, 6.65, 48.75], [4.37, 4.96, 47.84], [0.4, 6.71, 46.72], [2.49, 4.52, 44.8], [4.51, 7.17, 43.78], [0.54, 4.54, 42.75], [2.52, 6.73, 40.9], [4.51, 4.97, 39.88], [0.54, 6.73, 38.85], [2.52, 4.53, 37.0], [4.51, 7.17, 35.98], [0.54, 4.54, 34.94], [2.52, 6.73, 33.1], [4.51, 4.97, 32.08], [0.84, 6.74, 30.74], [3.38, 4.16, 29.61], [4.55, 6.29, 28.28], [1.75, 4.24, 26.78], [2.35, 11.05, 48.75], [4.37, 9.36, 47.84], [0.4, 11.1, 46.72], [2.49, 8.91, 44.8], [4.51, 11.57, 43.78], [0.54, 8.93, 42.75], [2.52, 11.12, 40.9], [4.51, 9.37, 39.88], [0.54, 11.13, 38.85], [2.52, 8.93, 37.0], [4.51, 11.57, 35.98], [0.54, 8.93, 34.94], [2.52, 11.12, 33.1], [4.51, 9.37, 32.08], [0.53, 11.11, 31.06], [2.59, 8.2, 28.96], [3.57, 11.43, 27.92], [0.13, 9.28, 26.81]], "largest_force_eV_per_A": 0.06}, "notes_on_the_results": {"warnings": ["Alone, the slab of MgB₇ has states deep in its gap, as a face that isn't fully reconstructed does. Its bare levels, the dipole and the work may therefore be far from a real surface's, and so may the line-up where the crystals hardly bond.", "The joined cell has next to no gap in r²SCAN, so the offsets depend on how the states there are filled.", "The joined cell has rearranged, moving an atom of Te in Te by 1.4 Å, and another search could end elsewhere."]}, "run_times": ["structure search with the learned potential PET-MAD and D3 (246 atoms): 612 s on 16 vCPUs (Intel Xeon).", "r²SCAN+rVV10 potentials and edges of a bulk crystal in our DFT code, 2 runs (3 to 32 atoms): 4 to 11 s each on 16 vCPUs (AMD EPYC, Intel Xeon).", "HSE06 band edges of a bulk crystal in our DFT code, 2 runs (3 to 32 atoms): 7 to 22 s each on 16 vCPUs (AMD EPYC, Intel Xeon).", "r²SCAN+rVV10 relaxation of a slab in our DFT code, 4 runs (54 to 246 atoms): 106 to 3,773 s each on 16 vCPUs (AMD EPYC, Intel Xeon).", "r²SCAN+rVV10 single point of a slab in our DFT code, 3 runs (54 to 246 atoms): 38 to 353 s each on 16 vCPUs (AMD EPYC, Intel Xeon)."]}